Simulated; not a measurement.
{"formula": "Y2Pd4AlSn3", "space_group": "P-4m2", "property": "orbital make-up of the electronic states", "method": {"name": "r²SCAN, with Löwdin's projections of the states", "program": "our DFT code", "known_error": "In our tests on 61 crystals, our DFT code and VASP agreed within 0.05 eV on a centre and 1 point on a share nine times in ten, but another choice of orbitals often changes a share by 10 to 60% of itself, and typically moves a centre by 0.1 eV, or by 0.3 for an early metal's d and 0.7 for a metal's p."}, "notes": ["Our DFT code projects the states on free atoms' orbitals, made orthogonal by Löwdin's method, and our own script averages over energy, so counts and shares are approximate.", "A shell's centre is the mean energy of the middle 80% of its filled states, over all its element's atoms, and its marks are the means around their 10% and 90% points. Its count includes its share of the bonds, so a formally empty shell has one too.", "Energies are from the Fermi level, and states are counted down to −12 eV, or −17 for Y 4d, Al 3p, Sn 5s and Sn 5p. A shell may have gaps between its marks, so its centre is a mean and needn't be a level. Weight in a distant band can pull a mark far out, and the centre too.", "Densities of states are of both spins, and are converged to about 5%, except beside narrow peaks and in dips. Those at the Fermi level are averaged over about 0.1 eV, so beside a steep edge they take in its tail.", "The rest of the states lies in shells that aren't named, such as most elements' outer s, or in no orbital, as between the atoms. Most metals' empty p shells aren't projected on, so their neighbours' counts and shares take in part of that weight.", "The d shell of Y is wide enough to take in part of the neighbours' states, so its weight in the filled states and at the Fermi level can be too high.", "These states are calculated without spin–orbit coupling, which would split Sn 5p."], "structure": {"cell": {"a": 4.356, "c": 10.939}, "sites": [["Y", "2g", 0, 0.5, 0.2534], ["Pd", "1a", 0, 0, 0], ["Pd", "1b", 0.5, 0.5, 0], ["Pd", "2g", 0, 0.5, 0.6295], ["Al", "1c", 0.5, 0.5, 0.5], ["Sn", "1d", 0, 0, 0.5], ["Sn", "2g", 0, 0.5, 0.8642]], "relaxed_in": "r²SCAN", "starting_structure": "a guess, made by putting other elements into a known structure and scaling its cell"}, "values": {"filled_shells": {"Y 4d": {"electrons_per_atom": 1.9, "centre_eV": -2.09, "lower_mark_eV": -6.4, "upper_mark_eV": -0.3}, "Pd 4d": {"electrons_per_atom": 9.3, "centre_eV": -3.54, "lower_mark_eV": -4.9, "upper_mark_eV": -2.0}, "Al 3p": {"electrons_per_atom": 2.2, "centre_eV": -3.14, "lower_mark_eV": -7.7, "upper_mark_eV": -0.5}, "Sn 5s": {"electrons_per_atom": 1.3, "centre_eV": -8.03, "lower_mark_eV": -9.4, "upper_mark_eV": -2.8}, "Sn 5p": {"electrons_per_atom": 2.9, "centre_eV": -3.1, "lower_mark_eV": -5.4, "upper_mark_eV": -0.5}}, "states_at_the_fermi_level_per_eV_per_atom": 0.47, "mean_states_per_eV_per_atom_in_ranges_from_the_fermi_level": {"−1.5 to 0 eV": 0.54, "−0.3 to 0 eV": 0.48, "0 to 0.3 eV": 0.48, "0 to 1.5 eV": 0.38}, "shares_at_the_fermi_level_percent": {"Y 4d": 34, "Sn 5p": 28, "Pd 4d": 22, "Al 3p": 8, "Sn 5s": 2, "the rest": 7}, "states_at_the_fermi_level_per_eV_per_atom_of_its_element": {"Y 4d": 0.79, "Pd 4d": 0.25, "Al 3p": 0.36, "Sn 5s": 0.029, "Sn 5p": 0.43}}, "ground_state": {"method": "r²SCAN", "program": "our DFT code", "energy_above_hull_meV_per_atom": 90, "magnetic_order": "none"}, "notes_on_the_results": {"notes": ["Within 1.5 eV of the Fermi level the density of states, per eV and atom and averaged over about 0.1 eV, is highest (0.66) at −0.65 eV. Within 1.5 eV of the Fermi level it is lowest (0.28) at +1.45 eV."]}, "run_times": {"this_property": ["Our DFT code, r²SCAN single point with density of states (10 atoms, 256 k-points, 1,350-point k-mesh for the density of states): 31 s on 16 vCPUs (AMD EPYC)."]}}